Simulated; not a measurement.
{"property": "nucleation of a metal on a surface: a small cluster", "metal": "Rh", "atoms": 2, "substrate": "Si₀.₅Ge₀.₅(100)-(2×1), with one H on each dimer atom", "series": ["Rh clusters on Si₀.₅Ge₀.₅(100)-(2×1), with one H on each dimer atom, by the number of atoms", "Clusters of 2 atoms on Si₀.₅Ge₀.₅(100)-(2×1), with one H on each dimer atom, by the metal", "Clusters of 2 Rh atoms, by the substrate"], "slab": "The slab was cut from the bulk crystal, with 7 atomic layers and an H-capped back. The lowest 2 layers and their H are held. Its cell has 80 atoms. The alloy is one random arrangement, with each layer half Ge and every dimer Si–Ge, whereas Ge gathers at a real face.", "method": "Plane-wave PAW DFT, with a dipole correction, a 2×2 k-mesh shifted off Γ and 0.03 eV of Gaussian smearing, from which the energies are extrapolated to none. r²SCAN+rVV10 (cutoff 510 eV) chose the structures. PBEsol (510 eV) and rev-vdW-DF2 (510 eV) relaxed those again wherever they give a value, with no wider search. All are on r²SCAN+rVV10's lattice. HSE06+D3(BJ) (510 eV) gives single points on r²SCAN+rVV10's structures. In the DFT code each final energy had a search for lower electronic states with collinear spins, which doesn't try every magnetic order. There is no spin–orbit, zero-point or thermal term, and no vibrations were calculated. The free atom is in each method's lowest state, which needn't be the real atom's.", "search": "The learned potentials PET-MAD-S v1.6.0 and PET-OMat-S v1.0.0 (with D3) and a third one relaxed 430 random, grown and altered starts, and any that split or came within 4.3 Å of its periodic image was dropped. r²SCAN+rVV10 at 450 eV on a 1×1 k-mesh shifted off Γ began to relax 8 of their low structures, and went on with 4, of which 2 had the full settings. A potential also chose some of the relaxations' steps, but every structure here ends on DFT's own forces (at most 0.06 eV/Å, or 0.08 in the other relaxed methods).", "definitions": "On the learned potentials most of this metal's clusters break bonds of this surface, so flat and heaped ones aren't compared. The energies are of the lowest structure that was met by relaxing clusters onto the surface, and include any reaction, so the binding against free atoms is only a lower bound. A positive binding is a gain.", "known_errors": "This method missed our own marks against measurements. In r²SCAN+rVV10, dimers' binding on metals had a median error of 47% (0.09 eV; always guessing the measured median gives 34%), too strong in 6 of 14, with the right sign in 10 of 11 changes over 0.1 eV. Lone atoms' binding, nearly all on metals, had a median error of 26% (0.53 eV; always guessing the measured median gives 15%), too strong in 21 of 26, with the right sign in 48 of 62 changes over 0.1 eV. Whether the flat cluster of six is the lower gave the observed wetting in 50 of 59 pairs, and wrongly said 'wets' in 9 and 'does not wet' in 0, while guessing that metals alone are wetted gets 50. No nitride, silica or passivated face was among these. A search of twice the effort from another seed, on 5 random pairs of this sort, ended over 0.1 eV lower for 3 of 10 structures and as much higher for 1 (by at most 0.6 eV, or 4% of that one's binding against free atoms).", "doubts": ["Some of these results are doubtful; see the notes after them."], "energies_eV": {"energy per atom over the bulk metal": {"r²SCAN+rVV10": 1.02, "PBEsol": 0.85, "rev-vdW-DF2": 0.99}, "binding per atom, against free atoms": {"r²SCAN+rVV10": 4.77, "PBEsol": 5.83, "rev-vdW-DF2": 5.12, "HSE06+D3(BJ)": 4.35}}, "structures_in_r²SCAN+rVV10": {"surface_cell_ang": [[11.07, 0.0], [0.0, 11.07]], "lowest": {"shape": "a line", "raised_atoms": 0, "distances_between_neighbours_ang": [2.86], "each_atom's_nearest_in_the_slab_ang": ["Si 2.33, Si 2.39, Ge 2.42, Ge 2.52, Ge 2.68", "Si 2.25, Si 2.26, Si 2.46, Si 2.47"], "heights_over_the_clean_slab's_highest_atom_but_H_ang": [-1.55, -0.73], "largest_move_of_a_slab_atom_but_H_ang": 0.58, "bader_charge_e": -1.62, "atoms'_Hirshfeld_moments_muB": [0.0, 0.0], "moment_of_the_cell_muB": 0.0, "highest_filled_and_lowest_empty_level_on_the_mesh_from_the_vacuum_eV": [-4.79, -4.14], "binding_within_the_cluster_lifted_off_and_frozen_eV": 1.63, "binding_of_that_frozen_cluster_to_the_slab_eV": 7.9, "distance_to_its_periodic_image_ang": 9.3, "atoms_from_its_middle_ang": ["Rh -0.95 -0.98 -0.41", "Rh 0.95 0.98 0.41"], "nearest_slab_atoms_ang": ["Si 0.69 0.12 -1.65", "Si -1.24 1.35 0.05", "Ge -2.24 -2.77 -1.40", "Si 1.90 -1.27 0.08", "Si 0.21 3.21 1.18", "Ge -0.83 -1.27 -2.92", "Ge -3.59 -1.04 0.05", "H 0.53 3.22 2.65", "Ge -0.75 -4.18 0.01", "Ge 3.86 -0.35 1.20", "Si 1.08 -3.17 1.21"]}}, "states_in_HSE06+D3(BJ)": {"lowest": {"moment_of_the_cell_muB": 0.0, "highest_filled_and_lowest_empty_level_on_the_mesh_from_the_vacuum_eV": [-4.99, -3.95]}, "clean slab": {"band_edges_from_the_vacuum_on_a_2x2_mesh_through_Gamma_eV": [-5.22, -3.4]}}, "lone_adatom": {"in_r²SCAN+rVV10": {"each_atom's_nearest_in_the_slab_ang": ["Si 2.28, Si 2.38, Si 2.39, Si 2.44, Ge 2.54, Si 2.57"], "heights_over_the_clean_slab's_highest_atom_but_H_ang": [-1.49], "largest_move_of_a_slab_atom_but_H_ang": 0.15, "bader_charge_e": -0.84, "atoms'_Hirshfeld_moments_muB": [0.3], "moment_of_the_cell_muB": 1.0, "highest_filled_and_lowest_empty_level_on_the_mesh_from_the_vacuum_eV": [-4.71, -4.56]}}, "free_atom's_unpaired_electrons": {"r²SCAN+rVV10": 3.0, "PBEsol": 3.0, "rev-vdW-DF2": 3.0, "HSE06+D3(BJ)": 3.0}, "bulk_metal_cohesive_energy_eV": {"r²SCAN+rVV10": 5.79, "PBEsol": 6.67, "rev-vdW-DF2": 6.11}, "clean_slab_in_r²SCAN+rVV10": {"band_edges_from_the_vacuum_on_a_2x2_mesh_through_Gamma_eV": [-5.02, -3.58]}, "notes_on_the_results": {"doubts": ["The lone adatom lies 1.5 Å below the slab's highest atom but H, and so in the surface or a hollow of it.", "An atom of the lowest cluster lies 1.6 Å below the slab's highest atom but H, and so in the surface or a hollow of it.", "Where a surface reacts, a wider search often finds a lower lone adatom, and this one has had none. So no binding of a lone adatom, or against one, is given.", "On the learned potentials, bonds of the slab parted under 100% of the clusters of four that were let down on it. Such structures are many, so a lower one may well have been missed, for the lone adatom too."]}, "run_times": ["relaxations with a learned potential, and not DFT, 3 runs (81 to 82 atoms): 3 to 14 s each on one shared H100.", "search for a cluster's structures on the learned potential PET-MAD-S v1.6.0, 2 runs (81 to 82 atoms): 270 to 1,091 s each on 8 vCPUs (AMD EPYC, Intel Xeon).", "search for a cluster's structures on the learned potential PET-OMat-S v1.0.0, 2 runs (81 to 82 atoms): 293 to 899 s each on 8 vCPUs (AMD EPYC).", "r²SCAN+rVV10 points of a first look at a cluster, in the DFT code, 11 runs (81 to 82 atoms): 132 to 441 s each on 8 vCPUs (AMD EPYC, AMD EPYC 9755, Intel Xeon).", "r²SCAN+rVV10 points of a first look at a cluster (first steps chosen on PET-MAD-S v1.6.0, corrected to them), in the DFT code, 3 runs (81 to 82 atoms): 269 to 308 s each on 8 vCPUs (AMD EPYC 9755).", "r²SCAN+rVV10 points of a first look at a cluster (first steps chosen on PET-OMat-S v1.0.0, corrected to them), in the DFT code, 2 runs (81 to 82 atoms): 269 to 291 s each on 8 vCPUs (AMD EPYC 9755).", "r²SCAN+rVV10 points that relax a cluster, in the DFT code (82 atoms): 37 s on 8 vCPUs (AMD EPYC 9755).", "r²SCAN+rVV10 points that relax a cluster (first steps chosen on PET-OMat-S v1.0.0, corrected to them), in the DFT code, 2 runs (81 to 82 atoms): 56 to 229 s each on 8 vCPUs (AMD EPYC, Intel Xeon).", "r²SCAN+rVV10 points that relax a cluster (first steps chosen on PET-MAD-S v1.6.0, corrected to them), in the DFT code, 3 runs (81 to 82 atoms): 157 to 350 s each on 8 vCPUs (AMD EPYC 9755, Intel Xeon).", "r²SCAN+rVV10 points that relax a cluster, with the search for lower states, in the DFT code (82 atoms): 555 s on 16 vCPUs (AMD EPYC).", "r²SCAN+rVV10 points that relax a cluster, with the search for lower states (first steps chosen on PET-MAD-S v1.6.0, corrected to them), in the DFT code (82 atoms): 439 s on 16 vCPUs (AMD EPYC).", "PBEsol points that relax a cluster, with the search for lower states (first steps chosen on PET-MAD-S v1.6.0, corrected to them), in the DFT code (82 atoms): 308 s on 16 vCPUs (Intel Xeon).", "rev-vdW-DF2 points that relax a cluster, with the search for lower states (first steps chosen on PET-MAD-S v1.6.0, corrected to them), in the DFT code (82 atoms): 241 s on 16 vCPUs (AMD EPYC).", "HSE06+D3(BJ) single point of a cluster on its slab, with the search for lower states, in the DFT code, 2 runs (81 to 82 atoms): 1,720 to 2,968 s each on 32 vCPUs (AMD EPYC 9755, Intel Xeon).", "r²SCAN+rVV10 single points of a cluster lifted off its slab, with the search for lower states, in the DFT code (2 atoms): 626 s on 8 vCPUs (AMD EPYC 9755).", "r²SCAN+rVV10 relaxation of a clean slab (80 atoms): 257 s on 16 vCPUs (AMD EPYC 9755).", "test of whether clusters break a slab's bonds, on the learned potential PET-MAD-S v1.6.0 (84 atoms): 226 s on 4 vCPUs (Intel Xeon).", "test of whether clusters break a slab's bonds, on the learned potential PET-OMat-S v1.0.0 (84 atoms): 122 s on 4 vCPUs (Intel Xeon).", "drawing of a cluster's random starts, 5 runs (81 to 83 atoms): 3 to 4 s each on 4 vCPUs (Intel Xeon).", "r²SCAN+rVV10 points that relax a cluster, with the search for lower states (first steps chosen on PET-OMat-S v1.0.0, corrected to them), in the DFT code (81 atoms): 448 s on 16 vCPUs (Intel Xeon).", "PBEsol relaxation of a clean slab, 2 runs (80 atoms): 65 to 124 s each on 16 vCPUs (Intel Xeon).", "PBEsol points that relax a cluster, with the search for lower states (first steps chosen on PET-OMat-S v1.0.0, corrected to them), in the DFT code (81 atoms): 356 s on 16 vCPUs (Intel Xeon).", "rev-vdW-DF2 relaxation of a clean slab, 2 runs (80 atoms): 36 to 201 s each on 16 vCPUs (AMD EPYC, AMD EPYC 9755).", "rev-vdW-DF2 points that relax a cluster, with the search for lower states (first steps chosen on PET-OMat-S v1.0.0, corrected to them), in the DFT code (81 atoms): 419 s on 16 vCPUs (AMD EPYC 9755).", "r²SCAN+rVV10 single point of a clean slab, with the search for lower states, in the DFT code (80 atoms): 83 s on 16 vCPUs (AMD EPYC 9R45).", "r²SCAN+rVV10 states of a free atom in the DFT code (1 atoms): 51 s on 8 vCPUs (AMD EPYC).", "r²SCAN+rVV10 relaxation of a bulk metal in the DFT code (1 atoms): 11 s on 8 vCPUs (AMD EPYC).", "r²SCAN+rVV10 single point of a clean slab, for its band edges, in the DFT code (80 atoms): 14 s on 32 vCPUs (AMD EPYC).", "PBEsol single point of a clean slab, with the search for lower states, in the DFT code (80 atoms): 54 s on 16 vCPUs (AMD EPYC).", "PBEsol states of a free atom in the DFT code (1 atoms): 18 s on 8 vCPUs (AMD EPYC).", "PBEsol relaxation of a bulk metal in the DFT code (1 atoms): 8 s on 8 vCPUs (AMD EPYC).", "rev-vdW-DF2 single point of a clean slab, with the search for lower states, in the DFT code (80 atoms): 74 s on 16 vCPUs (AMD EPYC).", "rev-vdW-DF2 states of a free atom in the DFT code (1 atoms): 38 s on 8 vCPUs (AMD EPYC).", "rev-vdW-DF2 relaxation of a bulk metal in the DFT code (1 atoms): 8 s on 8 vCPUs (AMD EPYC).", "HSE06+D3(BJ) single point of a clean slab, with the search for lower states, in the DFT code (80 atoms): 875 s on 32 vCPUs (Intel Xeon).", "HSE06+D3(BJ) states of a free atom in the DFT code (1 atoms): 57 s on 8 vCPUs (AMD EPYC).", "HSE06+D3(BJ) single point of a clean slab, for its band edges, in the DFT code (80 atoms): 74 s on 32 vCPUs (AMD EPYC 9755)."]}